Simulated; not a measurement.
{"material": "Fm-3m RbI(100) on Pmc2₁ AlInN₂(010) [wurtzite (10-10)]", "family": "junctions of semiconductors and insulators", "design": {"substrate": "AlInN2", "film": "RbI", "fit": 1}, "method": "One abrupt interface between two stoichiometric slabs in vacuum, at 0 K, with the film strained to the substrate. Indices are on the axes of each space group's standard setting. Each crystal was relaxed beforehand in r²SCAN+rVV10 in VASP. The learned potential PET-MAD ranked its faces and endings, and with D3 chose the arrangement, and but for magnetic metals and some other magnets set the film's thinning and inner displacements and each slab's far face, which DFT holds as they are. r²SCAN+rVV10 in our DFT code (PAW, 480 eV, dipole correction) relaxed up to 6 Å on each side of the interface, and the same atoms of each slab alone, for up to three pairs of endings. The values are those of the pair with the highest work of separation less the cost of its two cuts, which is the potential's less what the bare slabs gain in DFT. Band edges are those of the unstrained bulk crystals in HSE06, plus any spin–orbit shift from r²SCAN in VASP, lined up by the atoms' potentials in each slab's middle, and followed to the interface along any field there.", "check_against_measurements": {"summary": "The valence offsets were compared with published measurements on 103 pairs, whatever face was measured, and the conduction offsets on 40, many of them derived from measured gaps. They were 0.91 and 0.93 eV off (root mean square). Half of the valence offsets were within 0.38 eV, but 19 missed by over 1 eV, and the worst by 3.9 eV. Sorted afterwards, those with a face that is said to be made neutral by a partly filled plane, or with a warning of a field, did no better than predicting no change, and those with a gap of over 6 eV were about 1.2 eV off. The work and the dipole are unchecked. About a fifth of the library was added after this comparison: most of its magnets, ordered alloys and semimetals, every crystal of over 24 atoms, and those with Pr, Nd or a noble gas.", "properties": {"valence offset": {"bar": "missed, with a mean error in a change of 0.92 eV, against a bar of 0.35 and 1.76 for predicting no change", "least_change_taken_as_resolved": "0.95 eV"}, "conduction offset": {"bar": "missed, with a mean error in a change of 0.70 eV, against a bar of 0.35 and 1.42 for predicting no change", "least_change_taken_as_resolved": "0.95 eV"}}}, "known_limit": "Our DFT code often warns that a k-mesh, which is shifted off Γ, lacks the crystal's symmetry. For 107 bulk crystals with that warning, the HSE06 gaps were within 0.1 eV of VASP's. Its effect on the slabs is untested.", "warnings": ["Under this face, AlInN₂'s ordered cell has planes with unlike shares of In and Al, where a random alloy's are alike. So its bare levels and the values belong to this ordering and ending, and needn't be the alloy's.", "AlInN₂ is a small ordered cell, which stands for a crystal whose mixed atoms are usually disordered. Its gap and band edges may differ from a random one's by a few tenths of an eV.", "Nothing tests how far the two crystals would react in time, or whether this interface could be grown. Other faces, endings or oxygen contents can give very different values."], "substrate": {"formula": "AlInN2", "space_group": "Pmc2_1", "lattice_lengths_A": [3.288, 5.762, 5.368], "face": "(010)", "cells_in_the_ending": 1, "outer_planes_before_relaxing": "InN, AlN at 1.0 Å, AlN at 2.7 Å", "on_the_relaxed_bare_face": "each element's outermost atom lies at a depth of 0.0 Å for N, 0.1 Å for In and 0.8 Å for Al", "hse06_gap_eV": 2.51, "r2scan_rvv10_gap_without_spin_orbit_coupling_eV": 1.75, "spin_orbit_coupling_included": true, "bare_ionisation_energy_eV": 6.04, "bare_electron_affinity_eV": 3.53}, "film": {"formula": "RbI", "space_group": "Fm-3m", "lattice_lengths_A": [7.315, 7.315, 7.315], "face": "(100)", "cells_in_the_ending": 1, "outer_planes_before_relaxing": "RbI, RbI at 3.7 Å", "on_the_relaxed_bare_face": "each element's outermost atom lies at a depth of 0.0 Å for I and 0.0 Å for Rb", "note": "The lattice lengths are the unstrained crystal's, and the bare levels the strained film's.", "hse06_gap_eV": 4.61, "r2scan_rvv10_gap_without_spin_orbit_coupling_eV": 4.42, "spin_orbit_coupling_included": true, "bare_ionisation_energy_eV": 5.89, "bare_electron_affinity_eV": 1.28}, "fit": "2 cells of RbI(100) on 3 of AlInN₂(010), with [011] along [001], in 53.0 Å² and 116 atoms; the film is strained by +3.8% and −4.7% in the plane and +0.3% along its normal", "values": {"valence_offset_eV": -1.15, "conduction_offset_eV": 0.94, "work_of_separation_J_per_m2": 0.8, "shortest_distance_across_A": 2.85, "interface_dipole_eV": -1.31, "alignment": "straddling (type I), with the lower conduction edge in AlInN₂ and the higher valence edge in AlInN₂"}, "standard_errors": {}, "definitions": {"valence_offset_eV": "The film's valence edge less the substrate's.", "conduction_offset_eV": "The film's conduction edge less the substrate's.", "work_of_separation_J_per_m2": "The energy to part the interface into two relaxed slabs, with the film still strained.", "shortest_distance_across_A": "The shortest distance between an atom of the substrate and one of the film.", "interface_dipole_eV": "How far joining raises the film's levels against the substrate's, from where a common vacuum level puts them."}, "search": ["the learned potential PET-MAD, with D3's dispersion, relaxed 32 placings, and has a work of separation of 0.80 J/m² for this one", "AlInN₂ ends, before relaxing and in one cell of its face, in InN, AlN at 1.0 Å, AlN at 2.7 Å", "RbI ends, before relaxing and in one cell of its face, in RbI, RbI at 3.7 Å", "AlInN₂'s indices are on its ordered cell's axes, and its (010) is the (10-10) face of its parent wurtzite"], "other_endings": [], "bonding": "shortest distance across 2.85 Å (Rb–N, the film's atom first); contacts within 1.17 times their covalent radii and 0.7 Å of both atoms' shortest: Rb–N 5.7 per nm² at 2.85–3.07 Å, I–In 3.8 per nm² at 3.06 Å, Rb–Al 1.9 per nm² at 3.44 Å", "structure": {"cell_A": [[0.0, 5.368, 0.0], [-9.864, 0.0, 0.0], [0.0, 0.0, 51.84]], "symbols": "In N Al N N Al N In In N Al N N Al N In In N Al N N Al N In In N Al N N Al N In In N Al N N Al N In In N Al N N Al N In In N Al N N Al N In In N Al N N Al N In In N Al N N Al N In In N Al N N Al N In In N Al N N Al N In In N Al N N Al N In Rb I Rb I Rb I Rb I Rb I Rb I Rb I Rb I Rb I Rb I", "substrate_atoms": 96, "positions_from_the_learned_potential_A": [[-6.58, 5.17, 6.91], [-6.58, 3.13, 6.75], [-4.93, 2.66, 7.53], [-4.93, 0.78, 7.77], [-4.93, 3.48, 9.29], [-4.93, 5.35, 9.51], [-6.58, 0.51, 10.33], [-6.58, 2.69, 10.39], [-6.58, 5.36, 12.42], [-6.58, 3.18, 12.5], [-4.93, 2.67, 13.36], [-4.93, 0.8, 13.52], [-4.93, 3.48, 15.06], [-4.93, 5.36, 15.21], [-6.58, 0.5, 16.08], [-6.58, 2.68, 16.15], [-6.58, 5.36, 18.18], [-6.58, 3.18, 18.26], [-4.93, 2.67, 19.13], [-4.93, 0.8, 19.28], [-4.93, 3.48, 20.82], [-4.93, 5.36, 20.97], [-6.58, 0.5, 21.84], [-6.58, 2.68, 21.92], [-6.58, 0.01, 23.94], [-6.57, 3.2, 24.01], [-4.93, 2.66, 24.86], [-4.93, 0.79, 25.02], [-4.93, 3.46, 26.61], [-4.93, 5.36, 26.76], [-6.55, 0.47, 27.59], [-6.59, 2.54, 27.55], [-3.29, 5.17, 6.91], [-3.29, 3.13, 6.75], [-1.64, 2.66, 7.53], [-1.65, 0.78, 7.77], [-1.65, 3.48, 9.29], [-1.64, 5.35, 9.51], [-3.29, 0.51, 10.33], [-3.29, 2.69, 10.39], [-3.29, 5.36, 12.42], [-3.29, 3.18, 12.5], [-1.64, 2.67, 13.36], [-1.64, 0.8, 13.52], [-1.64, 3.48, 15.06], [-1.64, 5.36, 15.21], [-3.29, 0.5, 16.08], [-3.29, 2.68, 16.15], [-3.29, 5.36, 18.18], [-3.29, 3.18, 18.26], [-1.64, 2.67, 19.13], [-1.64, 0.8, 19.28], [-1.64, 3.48, 20.82], [-1.64, 5.36, 20.97], [-3.29, 0.5, 21.84], [-3.29, 2.68, 21.92], [-3.28, 0.01, 23.94], [-3.3, 3.19, 24.01], [-1.66, 2.67, 24.83], [-1.64, 0.8, 25.04], [-1.65, 3.48, 26.56], [-1.66, 5.36, 26.79], [-3.3, 0.47, 27.59], [-3.27, 2.55, 27.55], [-0.0, 5.17, 6.91], [-0.0, 3.13, 6.75], [-8.22, 2.66, 7.53], [-8.22, 0.78, 7.77], [-8.22, 3.48, 9.29], [-8.22, 5.35, 9.51], [-0.0, 0.51, 10.33], [-0.0, 2.69, 10.39], [0.0, 5.36, 12.42], [0.0, 3.18, 12.5], [-8.22, 2.67, 13.36], [-8.22, 0.8, 13.52], [-8.22, 3.48, 15.06], [-8.22, 5.36, 15.21], [0.0, 0.5, 16.08], [0.0, 2.68, 16.15], [0.0, 5.36, 18.18], [0.0, 3.18, 18.26], [-8.22, 2.67, 19.13], [-8.22, 0.8, 19.28], [-8.22, 3.48, 20.82], [-8.22, 5.36, 20.97], [0.0, 0.5, 21.84], [0.0, 2.68, 21.92], [-0.0, 0.01, 23.95], [-9.86, 3.19, 24.02], [-8.2, 2.67, 24.83], [-8.22, 0.8, 25.04], [-8.2, 3.48, 26.56], [-8.19, 5.36, 26.79], [-9.86, 0.47, 27.6], [-9.86, 2.51, 27.38], [-4.9, 0.17, 45.07], [-2.44, 2.86, 45.09], [-2.43, 2.86, 41.43], [-4.91, 0.17, 41.42], [-4.91, 0.17, 37.76], [-2.44, 2.85, 37.76], [-2.48, 2.89, 34.13], [-4.92, 0.2, 34.0], [-4.91, 0.25, 30.2], [-2.45, 2.98, 30.45], [-9.84, 0.17, 45.07], [-7.37, 2.86, 45.09], [-7.36, 2.86, 41.43], [-9.84, 0.17, 41.42], [-9.84, 0.17, 37.76], [-7.37, 2.85, 37.76], [-7.37, 2.88, 34.13], [-9.85, 0.21, 34.1], [-9.84, 0.25, 30.44], [-7.37, 2.98, 30.46]], "relaxed_positions_A": [[-6.58, 5.17, 6.91], [-6.58, 3.13, 6.75], [-4.93, 2.66, 7.53], [-4.93, 0.78, 7.77], [-4.93, 3.48, 9.29], [-4.93, 5.35, 9.51], [-6.58, 0.51, 10.33], [-6.58, 2.69, 10.39], [-6.58, 5.36, 12.42], [-6.58, 3.18, 12.5], [-4.93, 2.67, 13.36], [-4.93, 0.8, 13.52], [-4.93, 3.48, 15.06], [-4.93, 5.36, 15.21], [-6.58, 0.5, 16.08], [-6.58, 2.68, 16.15], [-6.58, 5.36, 18.18], [-6.58, 3.18, 18.26], [-4.93, 2.67, 19.13], [-4.93, 0.8, 19.28], [-4.93, 3.48, 20.82], [-4.93, 5.36, 20.97], [-6.58, 0.5, 21.84], [-6.58, 2.68, 21.92], [-6.58, 0.01, 23.95], [-6.57, 3.19, 24.02], [-4.93, 2.66, 24.87], [-4.93, 0.79, 25.03], [-4.93, 3.46, 26.61], [-4.93, 5.36, 26.77], [-6.55, 0.46, 27.61], [-6.59, 2.54, 27.55], [-3.29, 5.17, 6.91], [-3.29, 3.13, 6.75], [-1.64, 2.66, 7.53], [-1.65, 0.78, 7.77], [-1.65, 3.48, 9.29], [-1.64, 5.35, 9.51], [-3.29, 0.51, 10.33], [-3.29, 2.69, 10.39], [-3.29, 5.36, 12.42], [-3.29, 3.18, 12.5], [-1.64, 2.67, 13.36], [-1.64, 0.8, 13.52], [-1.64, 3.48, 15.06], [-1.64, 5.36, 15.21], [-3.29, 0.5, 16.08], [-3.29, 2.68, 16.15], [-3.29, 5.36, 18.18], [-3.29, 3.18, 18.26], [-1.64, 2.67, 19.13], [-1.64, 0.8, 19.28], [-1.64, 3.48, 20.82], [-1.64, 5.36, 20.97], [-3.29, 0.5, 21.84], [-3.29, 2.68, 21.92], [-3.28, 0.01, 23.95], [-3.29, 3.19, 24.02], [-1.65, 2.67, 24.84], [-1.64, 0.8, 25.05], [-1.65, 3.48, 26.56], [-1.67, 5.36, 26.8], [-3.31, 0.46, 27.61], [-3.27, 2.54, 27.54], [-0.0, 5.17, 6.91], [-0.0, 3.13, 6.75], [-8.22, 2.66, 7.53], [-8.22, 0.78, 7.77], [-8.22, 3.48, 9.29], [-8.22, 5.35, 9.51], [-0.0, 0.51, 10.33], [-0.0, 2.69, 10.39], [0.0, 5.36, 12.42], [0.0, 3.18, 12.5], [-8.22, 2.67, 13.36], [-8.22, 0.8, 13.52], [-8.22, 3.48, 15.06], [-8.22, 5.36, 15.21], [0.0, 0.5, 16.08], [0.0, 2.68, 16.15], [0.0, 5.36, 18.18], [0.0, 3.18, 18.26], [-8.22, 2.67, 19.13], [-8.22, 0.8, 19.28], [-8.22, 3.48, 20.82], [-8.22, 5.36, 20.97], [0.0, 0.5, 21.84], [0.0, 2.68, 21.92], [0.0, 0.01, 23.96], [-9.86, 3.19, 24.02], [-8.21, 2.67, 24.84], [-8.22, 0.8, 25.05], [-8.21, 3.48, 26.56], [-8.2, 5.36, 26.8], [-9.86, 0.46, 27.61], [-9.86, 2.52, 27.42], [-4.91, 0.19, 45.05], [-2.44, 2.87, 45.07], [-2.43, 2.88, 41.41], [-4.91, 0.19, 41.4], [-4.91, 0.18, 37.74], [-2.44, 2.87, 37.74], [-2.47, 2.89, 34.1], [-4.92, 0.21, 34.02], [-4.92, 0.25, 30.19], [-2.44, 2.98, 30.46], [-9.84, 0.19, 45.05], [-7.38, 2.87, 45.07], [-7.36, 2.88, 41.41], [-9.85, 0.19, 41.4], [-9.84, 0.18, 37.74], [-7.37, 2.87, 37.74], [-7.37, 2.89, 34.11], [-9.85, 0.2, 34.11], [-9.84, 0.24, 30.45], [-7.38, 2.98, 30.47]], "largest_force_eV_per_A": 0.018}, "run_times": ["structure search with the learned potential PET-MAD and D3 (116 atoms): 199 s on 16 vCPUs (AMD EPYC).", "r²SCAN+rVV10 potentials and edges of a bulk crystal in our DFT code, 2 runs (2 to 8 atoms): 3 to 5 s each on 16 vCPUs (AMD EPYC).", "HSE06 band edges of a bulk crystal in our DFT code, 2 runs (2 to 8 atoms): 5 to 9 s each on 16 vCPUs (AMD EPYC).", "r²SCAN+rVV10 relaxation of a slab in our DFT code, 3 runs (20 to 116 atoms): 16 to 232 s each on 16 vCPUs (AMD EPYC, Intel Xeon).", "r²SCAN+rVV10 single point of a slab in our DFT code, 3 runs (20 to 116 atoms): 9 to 137 s each on 16 vCPUs (AMD EPYC, Intel Xeon)."]}